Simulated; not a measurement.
{"material": "P2₁/c As₂S₃(010) on Fm-3m BaO(100)", "family": "junctions of semiconductors and insulators", "design": {"substrate": "BaO", "film": "As2S3", "fit": 1}, "method": "One abrupt interface between two stoichiometric slabs in vacuum, at 0 K, with the film strained to the substrate. Indices are on the axes of each space group's standard setting. Each crystal was relaxed beforehand in r²SCAN+rVV10 in VASP. The learned potential PET-MAD ranked its faces and endings, and with D3 chose the arrangement, and but for magnetic metals and some other magnets set the film's thinning and inner displacements and each slab's far face, which DFT holds as they are. r²SCAN+rVV10 in our DFT code (PAW, 480 eV, dipole correction) relaxed up to 6 Å on each side of the interface, and the same atoms of each slab alone, for up to three pairs of endings. The values are those of the pair with the highest work of separation less the cost of its two cuts, which is the potential's less what the bare slabs gain in DFT. Band edges are those of the unstrained bulk crystals in HSE06, plus any spin–orbit shift from r²SCAN in VASP, lined up by the atoms' potentials in each slab's middle, and followed to the interface along any field there.", "check_against_measurements": {"summary": "The valence offsets were compared with published measurements on 103 pairs, whatever face was measured, and the conduction offsets on 40, many of them derived from measured gaps. They were 0.91 and 0.93 eV off (root mean square). Half of the valence offsets were within 0.38 eV, but 19 missed by over 1 eV, and the worst by 3.9 eV. Sorted afterwards, those with a face that is said to be made neutral by a partly filled plane, or with a warning of a field, did no better than predicting no change, and those with a gap of over 6 eV were about 1.2 eV off. The work and the dipole are unchecked. About a fifth of the library was added after this comparison: most of its magnets, ordered alloys and semimetals, every crystal of over 24 atoms, and those with Pr, Nd or a noble gas.", "properties": {"valence offset": {"bar": "missed, with a mean error in a change of 0.92 eV, against a bar of 0.35 and 1.76 for predicting no change", "least_change_taken_as_resolved": "0.95 eV"}, "conduction offset": {"bar": "missed, with a mean error in a change of 0.70 eV, against a bar of 0.35 and 1.42 for predicting no change", "least_change_taken_as_resolved": "0.95 eV"}}}, "known_limit": "Our DFT code often warns that a k-mesh, which is shifted off Γ, lacks the crystal's symmetry. For 107 bulk crystals with that warning, the HSE06 gaps were within 0.1 eV of VASP's. Its effect on the slabs is untested.", "warnings": ["Nothing tests how far the two crystals would react in time, or whether this interface could be grown. Other faces, endings or oxygen contents can give very different values."], "caution": "Some of these results are doubtful; see the notes after them.", "substrate": {"formula": "BaO", "space_group": "Fm-3m", "lattice_lengths_A": [5.516, 5.516, 5.516], "face": "(100)", "cells_in_the_ending": 1, "outer_planes_before_relaxing": "BaO, BaO at 2.8 Å", "on_the_relaxed_bare_face": "each element's outermost atom lies at a depth of 0.0 Å for Ba and 0.1 Å for O", "hse06_gap_eV": 3.23, "r2scan_rvv10_gap_without_spin_orbit_coupling_eV": 2.27, "spin_orbit_coupling_included": true, "bare_ionisation_energy_eV": 4.07, "bare_electron_affinity_eV": 0.85}, "film": {"formula": "As2S3", "space_group": "P2_1/c", "lattice_lengths_A": [4.258, 9.609, 12.206], "face": "(010)", "cells_in_the_ending": 1, "outer_planes_before_relaxing": "S₂, As₂S at 0.9 Å, As₂S at 2.0 Å, S₂ at 2.7 Å", "on_the_relaxed_bare_face": "each element's outermost atom lies at a depth of 0.0 Å for S and 0.7 Å for As", "note": "The lattice lengths are the unstrained crystal's, and the bare levels the strained film's.", "hse06_gap_eV": 2.7, "r2scan_rvv10_gap_without_spin_orbit_coupling_eV": 2.06, "spin_orbit_coupling_included": true, "bare_ionisation_energy_eV": 6.21, "bare_electron_affinity_eV": 3.5}, "fit": "3 cells of As₂S₃(010) on 9 of BaO(100), with [001] along [011], in 136.9 Å² and 246 atoms; the film is strained by −1.9% and −4.7% in the plane and +1.9% along its normal", "values": {"valence_offset_eV": -0.37, "conduction_offset_eV": -0.89, "work_of_separation_J_per_m2": 0.57, "shortest_distance_across_A": 1.76, "interface_dipole_eV": 1.76, "alignment": "staggered (type II), with the lower conduction edge in As₂S₃ and the higher valence edge in BaO"}, "standard_errors": {}, "definitions": {"valence_offset_eV": "The film's valence edge less the substrate's.", "conduction_offset_eV": "The film's conduction edge less the substrate's.", "work_of_separation_J_per_m2": "The energy to part the interface into two relaxed slabs, with the film still strained.", "shortest_distance_across_A": "The shortest distance between an atom of the substrate and one of the film.", "interface_dipole_eV": "How far joining raises the film's levels against the substrate's, from where a common vacuum level puts them."}, "search": ["the learned potential PET-MAD, with D3's dispersion, relaxed 32 placings, and has a work of separation of 0.55 J/m² for this one", "BaO ends, before relaxing and in one cell of its face, in BaO, BaO at 2.8 Å", "As₂S₃ ends, before relaxing and in one cell of its face, in S₂, As₂S at 0.9 Å, As₂S at 2.0 Å, S₂ at 2.7 Å"], "other_endings": [], "bonding": "shortest distance across 1.76 Å (As–O, the film's atom first); contacts within 1.17 times their covalent radii and 0.7 Å of both atoms' shortest: As–O 0.7 per nm² at 1.76 Å, S–Ba 8.0 per nm² at 3.17–3.69 Å, As–Ba 2.9 per nm² at 3.55–3.80 Å", "structure": {"cell_A": [[-11.702, 0.0, 0.0], [-3.901, -11.702, 0.0], [0.0, 0.0, 50.4]], "symbols": "Ba O Ba O Ba O Ba O Ba O Ba O Ba O Ba O Ba O Ba O Ba O Ba O Ba O Ba O Ba O Ba O Ba O Ba O Ba O Ba O Ba O Ba O Ba O Ba O Ba O Ba O Ba O Ba O Ba O Ba O Ba O Ba O Ba O Ba O Ba O Ba O Ba O Ba O Ba O Ba O Ba O Ba O Ba O Ba O Ba O Ba O Ba O Ba O Ba O Ba O Ba O Ba O Ba O Ba O Ba O Ba O Ba O Ba O Ba O Ba O Ba O Ba O Ba O S S As As S S As As S S S S As As S S As As S S S S As As S S As As S S S S As As S S As As S S S S As As S S As As S S S S As As S S As As S S S S As As S S As As S S S S As As S S As As S S S S As As S S As As S S S S As As S S As As S S S S As As S S As As S S S S As As S S As As S S", "substrate_atoms": 126, "positions_from_the_learned_potential_A": [[-11.7, -3.9, 6.76], [-9.76, -5.86, 6.9], [-9.75, -5.85, 9.49], [-11.71, -3.9, 9.43], [-11.7, -3.9, 12.27], [-9.75, -5.85, 12.27], [-9.75, -5.85, 15.03], [-11.7, -3.9, 15.03], [-11.7, -3.9, 17.79], [-9.75, -5.85, 17.79], [-9.73, -5.83, 20.62], [-11.68, -3.9, 20.57], [-11.71, -7.8, 23.29], [-9.72, -5.84, 23.23], [-0.0, -0.0, 6.76], [-9.76, -1.96, 6.9], [-9.75, -1.95, 9.49], [-3.91, -11.7, 9.43], [-11.7, -0.0, 12.27], [-9.75, -1.95, 12.27], [-9.75, -1.95, 15.03], [-11.7, -0.0, 15.03], [-11.7, -0.0, 17.79], [-9.75, -1.95, 17.79], [-9.78, -1.95, 20.61], [-3.9, -11.7, 20.51], [-11.75, -3.88, 23.41], [-9.68, -1.9, 23.16], [-7.8, -3.9, 6.76], [-5.86, -5.86, 6.9], [-5.85, -5.85, 9.49], [-7.81, -3.9, 9.43], [-7.8, -3.9, 12.27], [-5.85, -5.85, 12.27], [-5.85, -5.85, 15.03], [-7.8, -3.9, 15.03], [-7.8, -3.9, 17.79], [-5.85, -5.85, 17.79], [-5.86, -5.88, 20.58], [-7.8, -3.9, 20.59], [-7.77, -7.85, 23.4], [-5.89, -5.89, 23.16], [-7.8, -0.0, 6.76], [-5.86, -1.96, 6.9], [-5.85, -1.95, 9.49], [-11.71, -11.7, 9.43], [-7.8, -0.0, 12.27], [-5.85, -1.95, 12.27], [-5.85, -1.95, 15.03], [-7.8, -0.0, 15.03], [-7.8, -0.0, 17.79], [-5.85, -1.95, 17.79], [-5.89, -1.97, 20.55], [-11.69, -11.69, 20.57], [-7.77, -3.91, 23.41], [-5.85, -1.97, 23.15], [-11.7, -7.8, 6.76], [-9.76, -9.76, 6.9], [-9.75, -9.75, 9.49], [-11.71, -7.8, 9.43], [-11.7, -7.8, 12.27], [-9.75, -9.75, 12.27], [-9.75, -9.75, 15.03], [-11.7, -7.8, 15.03], [-11.7, -7.8, 17.79], [-9.75, -9.75, 17.79], [-9.75, -9.73, 20.56], [-11.68, -7.79, 20.57], [-11.72, -11.68, 23.3], [-9.74, -9.74, 23.17], [-3.9, -3.9, 6.76], [-1.96, -5.86, 6.9], [-13.65, -5.85, 9.49], [-3.91, -3.9, 9.43], [-3.9, -3.9, 12.27], [-1.95, -5.85, 12.27], [-1.95, -5.85, 15.03], [-3.9, -3.9, 15.03], [-3.9, -3.9, 17.79], [-1.95, -5.85, 17.79], [-13.62, -5.86, 20.53], [-3.91, -3.89, 20.54], [-3.82, -7.75, 23.36], [-13.63, -5.83, 23.07], [-3.9, -0.0, 6.76], [-1.96, -1.96, 6.9], [-1.95, -1.95, 9.49], [-7.81, -11.7, 9.43], [-3.9, -0.0, 12.27], [-1.95, -1.95, 12.27], [-1.95, -1.95, 15.03], [-3.9, -0.0, 15.03], [-3.9, -0.0, 17.79], [-1.95, -1.95, 17.79], [-1.9, -1.92, 20.54], [-3.91, -0.01, 20.57], [-3.85, -3.88, 23.19], [-1.88, -1.95, 23.09], [-7.8, -7.8, 6.76], [-5.86, -9.76, 6.9], [-5.85, -9.75, 9.49], [-7.81, -7.8, 9.43], [-7.8, -7.8, 12.27], [-5.85, -9.75, 12.27], [-5.85, -9.75, 15.03], [-7.8, -7.8, 15.03], [-7.8, -7.8, 17.79], [-5.85, -9.75, 17.79], [-5.82, -9.75, 20.58], [-7.8, -7.8, 20.59], [-3.94, -0.03, 23.24], [-5.84, -9.8, 23.12], [-3.9, -7.8, 6.76], [-13.66, -9.76, 6.9], [-13.65, -9.75, 9.49], [-3.91, -7.8, 9.43], [-3.9, -7.8, 12.27], [-13.65, -9.75, 12.27], [-13.65, -9.75, 15.03], [-3.9, -7.8, 15.03], [-3.9, -7.8, 17.79], [-13.65, -9.75, 17.79], [-13.68, -9.78, 20.55], [-3.9, -7.78, 20.56], [-3.95, -11.67, 23.51], [-13.69, -9.73, 23.08], [-5.75, -0.19, 43.64], [-1.29, -1.89, 43.53], [-7.76, -1.04, 42.99], [-11.97, -3.82, 42.88], [-4.18, -3.12, 42.55], [-10.02, -3.12, 41.94], [-6.13, -3.82, 41.6], [-3.22, -4.92, 41.54], [-7.14, -1.89, 40.99], [-12.91, -4.08, 40.84], [-4.34, -2.52, 38.77], [-10.23, -4.68, 38.55], [-2.36, -1.68, 38.01], [-11.19, -2.76, 37.87], [-7.29, -3.45, 37.72], [-1.43, -3.45, 36.89], [-5.35, -2.76, 36.75], [-9.52, -5.58, 36.6], [-4.38, -4.69, 36.07], [-11.5, -6.42, 35.85], [-9.62, -11.65, 33.88], [-1.13, -1.68, 33.65], [-7.7, -0.79, 33.11], [-11.86, -3.6, 32.97], [-4.08, -2.92, 32.83], [-9.92, -2.91, 32.0], [-6.02, -3.61, 31.86], [-3.16, -4.69, 31.71], [-6.98, -1.68, 31.17], [-12.88, -3.85, 30.96], [-4.32, -2.11, 28.87], [-9.94, -4.38, 28.65], [-2.26, -1.38, 28.32], [-11.02, -2.46, 28.2], [-7.15, -3.1, 27.53], [-1.3, -3.17, 27.27], [-5.14, -2.39, 26.76], [-9.45, -5.22, 26.59], [-4.11, -4.37, 26.34], [-11.49, -6.02, 26.12], [-7.05, -4.09, 43.64], [-2.59, -5.79, 43.53], [-9.06, -4.94, 42.99], [-13.27, -7.72, 42.88], [-5.48, -7.02, 42.55], [-11.32, -7.02, 41.94], [-7.43, -7.72, 41.6], [-4.52, -8.82, 41.54], [-8.44, -5.79, 40.99], [-14.22, -7.98, 40.84], [-5.64, -6.42, 38.77], [-11.53, -8.59, 38.55], [-3.66, -5.58, 38.01], [-12.49, -6.66, 37.87], [-8.59, -7.35, 37.72], [-2.73, -7.35, 36.89], [-6.65, -6.67, 36.75], [-10.82, -9.48, 36.6], [-5.68, -8.59, 36.07], [-12.8, -10.32, 35.85], [-7.02, -3.85, 33.88], [-2.43, -5.58, 33.65], [-9.0, -4.69, 33.11], [-13.16, -7.5, 32.97], [-5.38, -6.82, 32.83], [-11.22, -6.82, 32.0], [-7.32, -7.51, 31.86], [-4.46, -8.59, 31.71], [-8.28, -5.58, 31.17], [-14.18, -7.75, 30.96], [-5.63, -6.02, 28.89], [-11.24, -8.25, 28.71], [-3.57, -5.26, 28.37], [-12.31, -6.33, 28.22], [-8.42, -7.03, 27.54], [-2.59, -7.02, 27.29], [-6.43, -6.26, 26.76], [-10.71, -9.11, 26.67], [-5.44, -8.23, 26.24], [-12.77, -9.86, 26.09], [-8.35, -7.99, 43.64], [-3.89, -9.69, 43.53], [-10.36, -8.84, 42.99], [-14.57, -11.62, 42.88], [-6.78, -10.92, 42.55], [-12.62, -10.92, 41.94], [-8.73, -11.63, 41.6], [-1.92, -1.02, 41.54], [-9.74, -9.69, 40.99], [-11.61, -0.18, 40.84], [-6.94, -10.32, 38.77], [-8.93, -0.78, 38.55], [-4.96, -9.48, 38.01], [-13.79, -10.56, 37.87], [-9.89, -11.25, 37.72], [-4.03, -11.25, 36.89], [-7.95, -10.57, 36.75], [-8.22, -1.68, 36.6], [-3.08, -0.79, 36.07], [-10.2, -2.52, 35.85], [-8.32, -7.75, 33.88], [-3.73, -9.48, 33.65], [-10.3, -8.59, 33.11], [-14.46, -11.4, 32.97], [-6.68, -10.72, 32.83], [-12.52, -10.72, 32.0], [-8.62, -11.41, 31.86], [-1.86, -0.79, 31.71], [-9.58, -9.48, 31.17], [-15.48, -11.65, 30.96], [-6.89, -9.9, 28.86], [-8.68, -0.46, 28.66], [-4.86, -9.1, 28.28], [-13.59, -10.21, 28.19], [-9.73, -10.96, 27.61], [-3.87, -10.88, 27.25], [-7.74, -10.24, 26.79], [-8.21, -1.3, 26.61], [-2.75, -0.46, 26.28], [-10.24, -2.13, 26.07]], "relaxed_positions_A": [[-11.7, -3.9, 6.76], [-9.76, -5.86, 6.9], [-9.75, -5.85, 9.49], [-11.71, -3.9, 9.43], [-11.7, -3.9, 12.27], [-9.75, -5.85, 12.27], [-9.75, -5.85, 15.03], [-11.7, -3.9, 15.03], [-11.7, -3.9, 17.79], [-9.75, -5.85, 17.79], [-9.72, -5.84, 20.56], [-11.63, -3.93, 20.68], [-11.78, -7.91, 23.29], [-9.64, -5.96, 23.86], [-0.0, -0.0, 6.76], [-9.76, -1.96, 6.9], [-9.75, -1.95, 9.49], [-3.91, -11.7, 9.43], [-11.7, 0.0, 12.27], [-9.75, -1.95, 12.27], [-9.75, -1.95, 15.03], [-11.7, 0.0, 15.03], [-11.7, 0.0, 17.79], [-9.75, -1.95, 17.79], [-9.76, -1.93, 20.61], [-3.89, -11.68, 20.59], [-11.83, -3.72, 23.39], [-9.65, -1.98, 23.16], [-7.8, -3.9, 6.76], [-5.86, -5.86, 6.9], [-5.85, -5.85, 9.49], [-7.81, -3.9, 9.43], [-7.8, -3.9, 12.27], [-5.85, -5.85, 12.27], [-5.85, -5.85, 15.03], [-7.8, -3.9, 15.03], [-7.8, -3.9, 17.79], [-5.85, -5.85, 17.79], [-5.84, -5.89, 20.59], [-7.81, -3.94, 20.69], [-7.66, -8.02, 23.41], [-5.88, -5.95, 23.2], [-7.8, -0.0, 6.76], [-5.86, -1.96, 6.9], [-5.85, -1.95, 9.49], [-11.71, -11.7, 9.43], [-7.8, 0.0, 12.27], [-5.85, -1.95, 12.27], [-5.85, -1.95, 15.03], [-7.8, 0.0, 15.03], [-7.8, 0.0, 17.79], [-5.85, -1.95, 17.79], [-5.86, -1.95, 20.51], [-11.68, -11.7, 20.62], [-7.62, -3.77, 23.34], [-5.82, -2.0, 23.12], [-11.7, -7.8, 6.76], [-9.76, -9.76, 6.9], [-9.75, -9.75, 9.49], [-11.71, -7.8, 9.43], [-11.7, -7.8, 12.27], [-9.75, -9.75, 12.27], [-9.75, -9.75, 15.03], [-11.7, -7.8, 15.03], [-11.7, -7.8, 17.79], [-9.75, -9.75, 17.79], [-9.73, -9.75, 20.56], [-11.62, -7.75, 20.65], [-11.7, -11.67, 23.32], [-9.76, -9.77, 23.15], [-3.9, -3.9, 6.76], [-1.96, -5.86, 6.9], [-13.65, -5.85, 9.49], [-3.91, -3.9, 9.43], [-3.9, -3.9, 12.27], [-1.95, -5.85, 12.27], [-1.95, -5.85, 15.03], [-3.9, -3.9, 15.03], [-3.9, -3.9, 17.79], [-1.95, -5.85, 17.79], [-13.61, -5.84, 20.52], [-3.9, -3.89, 20.58], [-3.78, -7.71, 23.36], [-13.63, -5.83, 23.04], [-3.9, -0.0, 6.76], [-1.96, -1.96, 6.9], [-1.95, -1.95, 9.49], [-7.81, -11.7, 9.43], [-3.9, 0.0, 12.27], [-1.95, -1.95, 12.27], [-1.95, -1.95, 15.03], [-3.9, 0.0, 15.03], [-3.9, 0.0, 17.79], [-1.95, -1.95, 17.79], [-1.91, -1.91, 20.52], [-3.9, -0.03, 20.6], [-3.82, -3.9, 23.21], [-1.9, -1.96, 23.08], [-7.8, -7.8, 6.76], [-5.86, -9.76, 6.9], [-5.85, -9.75, 9.49], [-7.81, -7.8, 9.43], [-7.8, -7.8, 12.27], [-5.85, -9.75, 12.27], [-5.85, -9.75, 15.03], [-7.8, -7.8, 15.03], [-7.8, -7.8, 17.79], [-5.85, -9.75, 17.79], [-5.8, -9.76, 20.56], [-7.84, -7.77, 20.67], [-3.92, -0.08, 23.26], [-5.86, -9.88, 23.11], [-3.9, -7.8, 6.76], [-13.66, -9.76, 6.9], [-13.65, -9.75, 9.49], [-3.91, -7.8, 9.43], [-3.9, -7.8, 12.27], [-13.65, -9.75, 12.27], [-13.65, -9.75, 15.03], [-3.9, -7.8, 15.03], [-3.9, -7.8, 17.79], [-13.65, -9.75, 17.79], [-13.68, -9.78, 20.53], [-3.89, -7.79, 20.61], [-3.93, -11.6, 23.52], [-13.65, -9.74, 23.06], [-5.7, -0.08, 43.66], [-1.23, -1.78, 43.54], [-7.7, -0.93, 43.0], [-11.92, -3.71, 42.89], [-4.13, -3.01, 42.57], [-9.97, -3.01, 41.96], [-6.08, -3.71, 41.62], [-3.17, -4.81, 41.56], [-7.09, -1.78, 41.01], [-12.86, -3.97, 40.86], [-4.29, -2.41, 38.78], [-10.17, -4.58, 38.56], [-2.31, -1.57, 38.03], [-11.14, -2.65, 37.88], [-7.23, -3.34, 37.74], [-1.38, -3.34, 36.91], [-5.29, -2.66, 36.76], [-9.46, -5.47, 36.62], [-4.32, -4.58, 36.08], [-11.44, -6.31, 35.86], [-9.57, -11.54, 33.89], [-1.07, -1.57, 33.67], [-7.65, -0.68, 33.13], [-11.8, -3.49, 32.98], [-4.03, -2.81, 32.84], [-9.86, -2.8, 32.01], [-5.97, -3.5, 31.87], [-3.1, -4.58, 31.73], [-6.93, -1.57, 31.19], [-12.82, -3.74, 30.98], [-4.47, -2.03, 28.89], [-10.08, -4.57, 28.6], [-2.36, -1.36, 28.36], [-11.06, -2.61, 28.34], [-7.31, -3.19, 27.41], [-1.39, -3.19, 27.41], [-5.28, -2.36, 26.77], [-9.57, -5.43, 25.54], [-4.14, -4.27, 26.35], [-11.75, -5.99, 25.97], [-7.0, -3.98, 43.66], [-2.53, -5.68, 43.54], [-9.0, -4.83, 43.0], [-13.22, -7.61, 42.89], [-5.43, -6.91, 42.57], [-11.27, -6.91, 41.96], [-7.38, -7.61, 41.62], [-4.47, -8.71, 41.56], [-8.39, -5.68, 41.01], [-14.16, -7.87, 40.86], [-5.59, -6.31, 38.78], [-11.47, -8.48, 38.56], [-3.61, -5.47, 38.03], [-12.44, -6.55, 37.88], [-8.53, -7.24, 37.74], [-2.68, -7.24, 36.91], [-6.59, -6.56, 36.76], [-10.76, -9.37, 36.62], [-5.62, -8.48, 36.08], [-12.74, -10.21, 35.86], [-6.97, -3.74, 33.89], [-2.37, -5.47, 33.67], [-8.95, -4.58, 33.13], [-13.1, -7.39, 32.98], [-5.33, -6.71, 32.84], [-11.16, -6.71, 32.01], [-7.27, -7.4, 31.87], [-4.4, -8.48, 31.73], [-8.23, -5.47, 31.19], [-14.12, -7.64, 30.98], [-5.85, -6.07, 28.7], [-11.14, -8.08, 28.66], [-3.69, -5.34, 28.35], [-12.04, -6.02, 28.23], [-8.49, -7.1, 26.75], [-2.66, -7.0, 27.33], [-6.41, -6.23, 26.48], [-10.78, -8.99, 26.62], [-5.42, -8.27, 26.1], [-12.85, -9.82, 26.12], [-8.3, -7.88, 43.66], [-3.83, -9.58, 43.54], [-10.3, -8.73, 43.0], [-14.52, -11.51, 42.89], [-6.73, -10.81, 42.57], [-12.57, -10.81, 41.96], [-8.68, -11.52, 41.62], [-1.87, -0.91, 41.56], [-9.69, -9.58, 41.01], [-11.56, -0.07, 40.86], [-6.89, -10.21, 38.78], [-8.87, -0.67, 38.56], [-4.91, -9.37, 38.03], [-13.74, -10.45, 37.88], [-9.83, -11.14, 37.74], [-3.98, -11.14, 36.91], [-7.89, -10.46, 36.76], [-8.16, -1.57, 36.62], [-3.02, -0.68, 36.08], [-10.14, -2.41, 35.86], [-8.27, -7.64, 33.89], [-3.67, -9.37, 33.67], [-10.25, -8.48, 33.13], [-14.4, -11.29, 32.98], [-6.63, -10.61, 32.84], [-12.46, -10.61, 32.01], [-8.57, -11.3, 31.87], [-1.8, -0.68, 31.73], [-9.53, -9.37, 31.19], [-15.42, -11.54, 30.98], [-6.95, -9.78, 28.77], [-8.7, -0.49, 28.61], [-4.89, -8.96, 28.2], [-13.6, -10.2, 28.23], [-9.79, -10.85, 27.52], [-3.91, -10.86, 27.34], [-7.75, -10.2, 26.71], [-8.36, -1.35, 26.54], [-2.78, -0.49, 26.3], [-10.42, -2.12, 26.16]], "largest_force_eV_per_A": 0.04}, "notes_on_the_results": {"warnings": ["The joined cell has rearranged, moving an atom of As in As₂S₃ by 1.3 Å, and another search could end elsewhere."]}, "run_times": ["structure search with the learned potential PET-MAD and D3 (246 atoms): 323 s on 16 vCPUs (Intel Xeon).", "r²SCAN+rVV10 potentials and edges of a bulk crystal in our DFT code, 2 runs (2 to 20 atoms): 4 to 8 s each on 16 vCPUs (AMD EPYC).", "HSE06 band edges of a bulk crystal in our DFT code, 2 runs (2 to 20 atoms): 5 to 20 s each on 16 vCPUs (AMD EPYC).", "r²SCAN+rVV10 relaxation of a slab in our DFT code, 3 runs (120 to 246 atoms): 101 to 2,849 s each on 16 vCPUs (AMD EPYC, Intel Xeon).", "r²SCAN+rVV10 single point of a slab in our DFT code, 3 runs (120 to 246 atoms): 54 to 806 s each on 16 vCPUs (Intel Xeon)."]}